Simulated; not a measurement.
{"series": "Ordered monolayers: R = 12,12,12-trifluorododecyl; bare monoclinic ZrO₂(-111); 4.51 molecules per nm²", "what_changes": "the head", "about": "These values are gathered from the members' own records, and the series may have further members that aren't given here. A pair of members is compared in the methods that have both. The methods disagree on it if two put it in opposite orders, each by more than any stated margin, and it's otherwise too close to tell if one is within that margin. Signs are counted likewise. A percentage is null where the mean size is within the margin. Agreement between methods doesn't show that they're right.", "quantities": [{"quantity": "the energy of the equation, per molecule, in eV", "methods_and_checks": ["Plane-wave PAW DFT in VASP 6.6.1, at 0 K with no vibrations. rev-vdW-DF2 relaxed the structures, and r²SCAN+rVV10, optB88-vdW and BEEF-vdW are single points on those. These calculations missed our marks against measured monolayers, as their changes of work function are off by 69 to 87%, mostly too negative, and their energies are unchecked. A second, harder search of 55 random layers found a packing over 0.1 eV lower for 3 of them, by up to 0.3 eV (16%). It moved their changes of work function, which depend strongly on the packing, by about 0.14 eV (12%) on average, and by up to 1.6 eV."], "members": [{"member": "R–COOH → RCOO* + H*", "rev-vdW-DF2": -2.64, "r²SCAN+rVV10": -2.94, "optB88-vdW": -3.2, "BEEF-vdW": -1.91}, {"member": "R–PO(OH)₂ → RPO₃H* + H*", "note": "A proton has passed between the cell's heads, which hold 0 and 2 acidic H, so the equation gives only their average form.", "rev-vdW-DF2": -3.32, "r²SCAN+rVV10": -3.65, "optB88-vdW": -3.88, "BEEF-vdW": -2.43}, {"member": "R–SH → RS* + H*", "note": "Protons moved as it relaxed. In each cell the molecules have given 1 to the face, where by the equation they give 2. The values are of the relaxed structure.", "rev-vdW-DF2": -1.79, "r²SCAN+rVV10": -2.02, "optB88-vdW": -2.29, "BEEF-vdW": -1.05}], "agreement": {"margin": 0.1, "all methods": {"on_each_member's_sign": {"agree": 3, "disagree": 0}, "on_each_pair's_order": {"agree": 3, "disagree": 0}}, "r²SCAN+rVV10 against rev-vdW-DF2": {"on_each_member's_sign": {"agree": 3, "disagree": 0}, "on_each_pair's_order": {"agree": 3, "disagree": 0}, "mean_difference": -0.287, "mean_absolute_difference_as_percent_of_the_mean_size": 11.1, "mean_absolute_difference_in_changes_between_members_as_percent_of_their_mean_size": 6.5}, "optB88-vdW against rev-vdW-DF2": {"on_each_member's_sign": {"agree": 3, "disagree": 0}, "on_each_pair's_order": {"agree": 3, "disagree": 0}, "mean_difference": -0.54, "mean_absolute_difference_as_percent_of_the_mean_size": 20.9, "mean_absolute_difference_in_changes_between_members_as_percent_of_their_mean_size": 3.9}, "BEEF-vdW against rev-vdW-DF2": {"on_each_member's_sign": {"agree": 3, "disagree": 0}, "on_each_pair's_order": {"agree": 3, "disagree": 0}, "mean_difference": 0.787, "mean_absolute_difference_as_percent_of_the_mean_size": 30.5, "mean_absolute_difference_in_changes_between_members_as_percent_of_their_mean_size": 10.5}}}, {"quantity": "the change of work function, in eV", "methods_and_checks": ["Plane-wave PAW DFT in VASP 6.6.1, at 0 K with no vibrations. rev-vdW-DF2 relaxed the structures, and r²SCAN+rVV10, optB88-vdW and BEEF-vdW are single points on those. These calculations missed our marks against measured monolayers, as their changes of work function are off by 69 to 87%, mostly too negative, and their energies are unchecked. A second, harder search of 55 random layers found a packing over 0.1 eV lower for 3 of them, by up to 0.3 eV (16%). It moved their changes of work function, which depend strongly on the packing, by about 0.14 eV (12%) on average, and by up to 1.6 eV."], "members": [{"member": "R–COOH → RCOO* + H*", "rev-vdW-DF2": 1.43, "r²SCAN+rVV10": 1.51, "optB88-vdW": 1.46, "BEEF-vdW": 1.58}, {"member": "R–PO(OH)₂ → RPO₃H* + H*", "note": "A proton has passed between the cell's heads, which hold 0 and 2 acidic H, so the equation gives only their average form.", "rev-vdW-DF2": 0.78, "r²SCAN+rVV10": 0.87, "optB88-vdW": 0.8, "BEEF-vdW": 0.92}, {"member": "R–SH → RS* + H*", "note": "Protons moved as it relaxed. In each cell the molecules have given 1 to the face, where by the equation they give 2. The values are of the relaxed structure.", "rev-vdW-DF2": 0.86, "r²SCAN+rVV10": 0.92, "optB88-vdW": 0.88, "BEEF-vdW": 0.97}], "agreement": {"margin": 0.3, "all methods": {"on_each_member's_sign": {"agree": 3, "disagree": 0}, "on_each_pair's_order": {"agree": 2, "disagree": 0, "too_close_to_tell": 1}}, "r²SCAN+rVV10 against rev-vdW-DF2": {"on_each_member's_sign": {"agree": 3, "disagree": 0}, "on_each_pair's_order": {"agree": 2, "disagree": 0, "too_close_to_tell": 1}, "mean_difference": 0.0767, "mean_absolute_difference_as_percent_of_the_mean_size": 7.5, "mean_absolute_difference_in_changes_between_members_as_percent_of_their_mean_size": 4.6}, "optB88-vdW against rev-vdW-DF2": {"on_each_member's_sign": {"agree": 3, "disagree": 0}, "on_each_pair's_order": {"agree": 2, "disagree": 0, "too_close_to_tell": 1}, "mean_difference": 0.0233, "mean_absolute_difference_as_percent_of_the_mean_size": 2.3, "mean_absolute_difference_in_changes_between_members_as_percent_of_their_mean_size": 1.5}, "BEEF-vdW against rev-vdW-DF2": {"on_each_member's_sign": {"agree": 3, "disagree": 0}, "on_each_pair's_order": {"agree": 2, "disagree": 0, "too_close_to_tell": 1}, "mean_difference": 0.133, "mean_absolute_difference_as_percent_of_the_mean_size": 13.0, "mean_absolute_difference_in_changes_between_members_as_percent_of_their_mean_size": 6.2}}}]}